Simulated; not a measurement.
{"formula": "YCu3Te3", "space_group": "Pnnm", "property": "Bader charges", "method": {"name": "r²SCAN, with Bader's analysis of the density", "program": "our DFT code", "known_error": "In our tests on over 100 crystals, our DFT code's and VASP's mean charges of an element differed by 0.01 e in the median, and by about 0.3 e at most, in perchlorates, where our DFT code's match a calculation with all the electrons."}, "notes": ["Sites are numbered by element in the order of the structure's list, and are given only where an element's atoms differ by 0.05 e or more.", "A Bader charge is not an oxidation state: in a salt it's usually smaller, and in an alloy it also counts how the atoms share the space.", "Our own script averages the atoms' charges, and gives any maximum of the density on a bond between two like atoms of a non-metal or metalloid to those atoms.", "The values leave out spin–orbit coupling.", "The remaining notes are on the crystal's structure and ground state.", "The ground state's band edges weren't searched for again with spin–orbit coupling, so its gap with that may be too wide. The ground state's two gaps alone don't show whether spin–orbit coupling has inverted the bands.", "r²SCAN puts Cu's and Ag's filled d levels too high, so such a compound's gap is typically 0.6 to 1.1 eV too narrow, and can close.", "With spin–orbit coupling a gap in r²SCAN is usually too narrow, unless the bands are inverted, so it needn't be nearer the real one than the gap without."], "caution": "The crystal's structure or ground state is in some doubt; see the notes after the results.", "structure": {"cell": {"a": 6.942, "b": 7.633, "c": 12.733}, "sites": [["Y", "4e", 0, 0, 0.1623], ["Cu", "4g", 0.3749, 0.1274, 0], ["Cu", "8h", 0.1224, 0.63, 0.1746], ["Te", "4g", 0.2503, 0.8013, 0], ["Te", "8h", 0.2378, 0.8167, 0.3372]], "relaxed_in": "r²SCAN", "starting_structure": "a guess, made by putting other elements into another crystal's structure, and relaxing or resizing it with learned potentials"}, "values": {"mean_charges_e": {"Y": 1.79, "Cu": 0.15, "Te": -0.75}, "charges_of_unlike_sites_e": {"Cu1": 0.19, "Cu2": 0.14}, "mean_basin_volumes_Å3": {"Y": 15.5, "Cu": 16.1, "Te": 35.0}}, "ground_state": {"method": "r²SCAN", "program": "our DFT code", "energy_above_hull_meV_per_atom": 15, "magnetic_order": "none"}, "notes_on_the_results": {"notes": ["The remaining notes are on the crystal's structure and ground state.", "Learned potentials relaxed some other structures of this formula and put them higher, and DFT didn't calculate them, so one may still be lower."]}, "run_times": {"this_property": ["Our DFT code, r²SCAN single point with Bader charges (28 atoms, 72 k-points): 33 s on 16 vCPUs (AMD EPYC)."]}}